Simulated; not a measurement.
{"series": "Adsorption of the compounds MCl4 on TiN(111), with a full layer of NH in the places of the next N, beyond DFT", "what_changes": "the central atom M", "about": "These values are gathered from the members' own records, and the series may have further members that aren't given here. A pair of members is compared in the methods that have both. The methods disagree on it if two put it in opposite orders, each by more than any stated margin, and it's otherwise too close to tell if one is within that margin. Signs are counted likewise. A percentage is null where the mean size is within the margin. Agreement between methods doesn't show that they're right.", "quantities": [{"quantity": "adsorption energy, in eV", "methods_and_checks": ["Plane-wave PAW DFT, with one adsorbate in a periodic slab's cell. A learned potential proposed the poses, r²SCAN+rVV10 relaxed the best, and the other functionals took its lowest structure, which they relaxed again on metals and left as it was elsewhere, so another form may be lower in them. Each value is for the lowest structure found in which the adsorbate stays whole, counted from the clean slab and the free adsorbate, and is negative for binding. A member that reacted in every start, or in effect in its lowest structure, is missing. Reactions weren't searched for and no barrier was calculated, so a member with no remark on a lower product may be only metastable too. Members can also differ in their cell, as each one's coverage shows, and unlike surfaces in their slab's thickness and in how fully they're ended. The methods beyond DFT are single points on r²SCAN+rVV10's structures. The RPA takes the whole slab and PBEsol's orbitals, and rSE adds renormalised single excitations. A CCSD(T)-corrected value is RPA+rSE's on the slab, or failing that r²SCAN+rVV10's, plus CCSD(T)'s difference from it on a capped cluster."], "members": [{"member": "SiCl4", "note": "1.1 per nm²; no bond to the surface; in r²SCAN+rVV10 its class is unchecked against measurements; in RPA its class is unchecked against measurements", "RPA": -0.32, "r²SCAN+rVV10": -0.4, "rev-vdW-DF2": -0.35, "vdW-DF2": -0.4}, {"member": "ZrCl4", "note": "1.1 per nm²; Zr bonded to the surface's N at 2.31 Å, hydrogen-bonded; in r²SCAN+rVV10 its class is unchecked against measurements; in RPA its class is unchecked against measurements", "RPA": -1.44, "r²SCAN+rVV10": -1.66, "rev-vdW-DF2": -1.42, "vdW-DF2": -0.67}, {"member": "HfCl4", "note": "1.1 per nm²; Hf bonded to the surface's N at 2.28 Å, hydrogen-bonded; in r²SCAN+rVV10 its class is unchecked against measurements; in RPA its class is unchecked against measurements", "RPA": -1.37, "r²SCAN+rVV10": -1.57, "rev-vdW-DF2": -1.31, "vdW-DF2": -0.56}], "agreement": {"margin": 0.05, "all methods": {"on_each_member's_sign": {"agree": 3, "disagree": 0}, "on_each_pair's_order": {"agree": 3, "disagree": 0}}, "r²SCAN+rVV10 against RPA": {"on_each_member's_sign": {"agree": 3, "disagree": 0}, "on_each_pair's_order": {"agree": 3, "disagree": 0}, "mean_difference": -0.167, "mean_absolute_difference_as_percent_of_the_mean_size": 16.0, "mean_absolute_difference_in_changes_between_members_as_percent_of_their_mean_size": 12.5}, "rev-vdW-DF2 against RPA": {"on_each_member's_sign": {"agree": 3, "disagree": 0}, "on_each_pair's_order": {"agree": 3, "disagree": 0}, "mean_difference": 0.0167, "mean_absolute_difference_as_percent_of_the_mean_size": 3.5, "mean_absolute_difference_in_changes_between_members_as_percent_of_their_mean_size": 8.0}, "vdW-DF2 against RPA": {"on_each_member's_sign": {"agree": 3, "disagree": 0}, "on_each_pair's_order": {"agree": 3, "disagree": 0}, "mean_difference": 0.5, "mean_absolute_difference_as_percent_of_the_mean_size": 53.0, "mean_absolute_difference_in_changes_between_members_as_percent_of_their_mean_size": 79.5}}}]}